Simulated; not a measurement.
{"material": "P-6c2 BaTiSi₃O₉(0001) on Pm-3m CsAu(110)", "family": "junctions of semiconductors and insulators", "design": {"substrate": "CsAu", "film": "BaTiSi3O9", "fit": 1}, "method": "One abrupt interface between two stoichiometric slabs in vacuum, at 0 K, with the film strained to the substrate. Indices are on the axes of each space group's standard setting. Each crystal was relaxed beforehand in r²SCAN+rVV10 in VASP. The learned potential PET-MAD ranked its faces and endings, and with D3 chose the arrangement, and but for magnetic metals and some other magnets set the film's thinning and inner displacements and each slab's far face, which DFT holds as they are. r²SCAN+rVV10 in our DFT code (PAW, 480 eV, dipole correction) relaxed up to 6 Å on each side of the interface, and the same atoms of each slab alone, for up to three pairs of endings. The values are those of the pair with the highest work of separation less the cost of its two cuts, which is the potential's less what the bare slabs gain in DFT. That pair's bare film is then compared, by its shape, with a table, made once beforehand, of the substrates that this library's calculations relaxed for the same cut of its face. Here the most like of them lies clearly above the lowest in a cell that tiles this one, of those with no more paired anions. So the film is also started from that lowest slab, strained to fit, and relaxed and run in the same way as the search's. It ends 0.29 J/m² lower, so the work of separation, the film's bare levels and the dipole are that film's. The field that carries the film's band edges to the interface in the joined cell is still fitted with the search's own film. Band edges are those of the unstrained bulk crystals in HSE06, plus any spin–orbit shift, lined up by the atoms' potentials in each slab's middle, and followed to the interface along any field there. The spin–orbit shifts of CsAu and BaTiSi₃O₉ are from r²SCAN in VASP.", "check_against_measurements": {"summary": "The valence offsets were compared with published measurements on 103 pairs, whatever face was measured, and the conduction offsets on 40, many of them derived from measured gaps. They were 0.91 and 0.93 eV off (root mean square). Half of the valence offsets were within 0.38 eV, but 19 missed by over 1 eV, and the worst by 3.9 eV. Sorted afterwards, those with a face that is said to be made neutral by a partly filled plane, or with a warning of a field, did no better than predicting no change, and those with a gap of over 6 eV were about 1.2 eV off. The work and the dipole are unchecked. About a fifth of the library was added after this comparison: most of its magnets, ordered alloys and semimetals, every crystal of over 24 atoms, and those with Pr, Nd or a noble gas.", "properties": {"valence offset": {"bar": "missed, with a mean error in a change of 0.92 eV, against a bar of 0.35 and 1.76 for predicting no change", "least_change_taken_as_resolved": "0.95 eV"}, "conduction offset": {"bar": "missed, with a mean error in a change of 0.70 eV, against a bar of 0.35 and 1.42 for predicting no change", "least_change_taken_as_resolved": "0.95 eV"}}}, "warnings": ["Only those faces of BaTiSi₃O₉ that have small cells were tried, so it may have one of lower energy.", "Nothing tests how far the two crystals would react in time, or whether this interface could be grown. Other faces, endings or oxygen contents can give very different values."], "caution": "Some of these results are doubtful; see the notes after them.", "substrate": {"formula": "CsAu", "space_group": "Pm-3m", "lattice_lengths_A": [4.21, 4.21, 4.21], "face": "(110)", "cells_in_the_ending": 1, "outer_planes_before_relaxing": "CsAu, CsAu at 3.0 Å", "on_the_relaxed_bare_face": "each element's outermost atom lies at a depth of 0.0 Å for Cs and 0.2 Å for Au", "hse06_gap_eV": 1.07, "r2scan_rvv10_gap_without_spin_orbit_coupling_eV": 1.21, "spin_orbit_coupling_included": true, "bare_ionisation_energy_eV": 3.42, "bare_electron_affinity_eV": 2.35}, "film": {"formula": "BaTiSi3O9", "space_group": "P-6c2", "lattice_lengths_A": [6.63, 6.63, 9.784], "face": "(0001)", "cells_in_the_ending": 2, "outer_planes_before_relaxing": "O₃, Si₆O₆ at 1.3 Å, O₆ at 2.7 Å", "on_the_relaxed_bare_face": "each element's outermost atom lies at a depth of 0.0 Å for O, 0.8 Å for Si, 3.0 Å for Ba and 3.8 Å for Ti", "note": "The lattice lengths are the unstrained crystal's, and the bare levels the strained film's.", "hse06_gap_eV": 5.07, "r2scan_rvv10_gap_without_spin_orbit_coupling_eV": 3.72, "spin_orbit_coupling_included": true, "bare_ionisation_energy_eV": 9.04, "bare_electron_affinity_eV": 3.98}, "fit": "4 cells of BaTiSi₃O₉(0001) on 6 of CsAu(110), with [10-10] along [1-10], in 150.4 Å² and 320 atoms; the film is strained by +3.7% and −4.8% in the plane and +0.7% along its normal", "values": {"valence_offset_eV": null, "conduction_offset_eV": null, "work_of_separation_J_per_m2": 0.32, "shortest_distance_across_A": 2.3, "interface_dipole_eV": null, "alignment": null}, "standard_errors": {}, "definitions": {"valence_offset_eV": "The film's valence edge less the substrate's.", "conduction_offset_eV": "The film's conduction edge less the substrate's.", "work_of_separation_J_per_m2": "The energy to part the interface into two relaxed slabs, with the film still strained.", "shortest_distance_across_A": "The shortest distance between an atom of the substrate and one of the film.", "interface_dipole_eV": "How far joining raises the film's levels against the substrate's, from where a common vacuum level puts them."}, "search": ["the learned potential PET-MAD, with D3's dispersion, relaxed 32 placings of 2 pairs of endings, and has a work of separation of 0.78 J/m² for this one, against its own bare slabs", "CsAu ends, before relaxing and in one cell of its face, in CsAu, CsAu at 3.0 Å", "BaTiSi₃O₉(0001) is made neutral by a partly filled outer plane, and ends, before relaxing and in 2 cells of its face, in O₃, Si₆O₆ at 1.3 Å, O₆ at 2.7 Å"], "other_endings": null, "bonding": "shortest distance across 2.30 Å (Si–Au, the film's atom first); contacts within 1.17 times their covalent radii and 0.7 Å of both atoms' shortest: Si–Au 1.3 per nm² at 2.30–2.35 Å, O–Cs 10.6 per nm² at 2.84–3.56 Å, Si–Cs 2.7 per nm² at 3.52–3.86 Å", "structure": {"cell_A": [[0.0, 11.907, 0.0], [-12.629, 0.0, 0.0], [0.0, 0.0, 57.6]], "symbols": "Cs Au Cs Au Cs Au Cs Au Cs Au Cs Au Cs Au Cs Au Cs Au Cs Au Cs Au Cs Au Cs Au Cs Au Cs Au Cs Au Cs Au Cs Au Cs Au Cs Au Cs Au Cs Au Cs Au Cs Au Cs Au Cs Au Cs Au Cs Au Cs Au Cs Au Cs Au Cs Au Cs Au Cs Au Cs Au Cs Au Cs Au Cs Au Cs Au Cs Au Cs Au Cs Au Cs Au Cs Au Cs Au Cs Au Cs Au Cs Au O O O Ba Ti Ba Ti O O O O O O Si Si Si O O O Si Si Si O O O O O O O O O Ba Ti Ba Ti O O O O O O Si Si Si O O O Si Si Si O O O O O O O O O Ba Ti Ba Ti O O O O O O Si Si Si O O O Si Si Si O O O O O O O O O Ba Ti Ba Ti O O O O O O Si Si Si O O O Si Si Si O O O O O O O O O Ba Ti Ba Ti O O O O O O Si Si Si O O O Si Si Si O O O O O O O O O Ba Ti Ba Ti O O O O O O Si Si Si O O O Si Si Si O O O O O O O O O Ba Ti Ba Ti O O O O O O Si Si Si O O O Si Si Si O O O O O O O O O Ba Ti Ba Ti O O O O O O Si Si Si O O O Si Si Si O O O O O O", "substrate_atoms": 96, "positions_from_the_learned_potential_A": [[-8.42, 2.98, 7.17], [-6.32, 0.0, 7.36], [-8.42, 0.0, 10.23], [-6.32, 2.98, 10.13], [-8.42, 2.98, 13.15], [-6.31, 0.0, 13.15], [-8.42, 0.0, 16.13], [-6.31, 2.98, 16.13], [-8.42, 2.98, 19.1], [-6.31, 0.0, 19.1], [-8.42, 0.0, 22.08], [-6.31, 2.98, 22.08], [-8.26, 3.02, 24.9], [-6.28, 11.78, 25.61], [-8.11, 1.82, 28.62], [-5.46, 4.75, 26.78], [-8.42, 8.93, 7.17], [-6.32, 5.95, 7.36], [-8.42, 5.95, 10.23], [-6.32, 8.93, 10.13], [-8.42, 8.93, 13.15], [-6.31, 5.95, 13.15], [-8.42, 5.95, 16.13], [-6.31, 8.93, 16.13], [-8.42, 8.93, 19.1], [-6.31, 5.95, 19.1], [-8.42, 5.95, 22.08], [-6.31, 8.93, 22.08], [-8.58, 9.12, 25.18], [-6.61, 6.25, 24.91], [-8.11, 6.28, 28.55], [-6.8, 10.31, 27.97], [-4.21, 2.98, 7.17], [-2.11, 0.0, 7.36], [-4.21, 0.0, 10.23], [-2.11, 2.98, 10.13], [-4.21, 2.98, 13.15], [-2.1, 0.0, 13.15], [-4.21, 0.0, 16.13], [-2.1, 2.98, 16.13], [-4.21, 2.98, 19.1], [-2.1, 0.0, 19.1], [-4.21, 0.0, 22.08], [-2.1, 2.98, 22.08], [-4.18, 2.63, 24.69], [-2.08, 11.84, 25.25], [-4.36, 1.43, 28.52], [-2.8, 4.46, 27.06], [-4.21, 8.93, 7.17], [-2.11, 5.95, 7.36], [-4.21, 5.95, 10.23], [-2.11, 8.93, 10.13], [-4.21, 8.93, 13.15], [-2.1, 5.95, 13.15], [-4.21, 5.95, 16.13], [-2.1, 8.93, 16.13], [-4.21, 8.93, 19.1], [-2.1, 5.95, 19.1], [-4.21, 5.95, 22.08], [-2.1, 8.93, 22.08], [-4.21, 8.8, 25.5], [-1.89, 6.06, 25.03], [-4.32, 5.84, 29.88], [-4.4, 9.77, 29.37], [-12.63, 2.98, 7.17], [-10.53, 0.0, 7.36], [-0.0, 0.0, 10.23], [-10.53, 2.98, 10.13], [0.0, 2.98, 13.15], [-10.52, 0.0, 13.15], [0.0, 0.0, 16.13], [-10.52, 2.98, 16.13], [0.0, 2.98, 19.1], [-10.52, 0.0, 19.1], [0.0, 0.0, 22.08], [-10.52, 2.98, 22.08], [-0.08, 2.98, 25.01], [-10.55, 0.16, 25.03], [-0.2, 1.25, 28.97], [-10.4, 3.9, 27.25], [-12.63, 8.93, 7.17], [-10.53, 5.95, 7.36], [-0.0, 5.95, 10.23], [-10.53, 8.93, 10.13], [0.0, 8.93, 13.15], [-10.52, 5.95, 13.15], [0.0, 5.95, 16.13], [-10.52, 8.93, 16.13], [0.0, 8.93, 19.1], [-10.52, 5.95, 19.1], [0.0, 5.95, 22.08], [-10.52, 8.93, 22.08], [-12.57, 9.01, 25.06], [-10.49, 6.0, 25.28], [-0.05, 5.92, 28.5], [-8.49, 9.81, 29.93], [-0.9, 2.46, 50.35], [-4.53, 6.6, 50.43], [-3.43, 9.15, 50.17], [-11.1, 4.44, 49.45], [-1.29, 2.1, 48.78], [-1.45, 9.79, 49.01], [-10.54, 7.89, 49.26], [-2.02, 0.42, 48.21], [-12.33, 2.0, 47.89], [-2.19, 3.6, 48.06], [-11.4, 6.39, 47.93], [-2.71, 7.66, 48.08], [-11.61, 9.23, 48.08], [-12.22, 6.25, 46.6], [-1.78, 4.22, 46.6], [-2.39, 7.12, 46.6], [-0.22, 4.71, 46.59], [-2.72, 5.53, 46.38], [-0.79, 7.33, 46.49], [-2.74, 0.24, 46.75], [-11.22, 10.04, 46.75], [-11.83, 1.16, 46.59], [-3.33, 10.6, 46.77], [-12.13, 11.45, 46.72], [-3.91, 1.34, 46.67], [-12.27, 1.9, 45.24], [-2.09, 3.21, 45.39], [-1.85, 0.41, 45.44], [-2.93, 8.0, 45.38], [-11.57, 9.27, 45.38], [-11.41, 6.36, 45.23], [-10.76, 3.95, 44.22], [-1.28, 1.89, 44.22], [-1.28, 9.91, 44.22], [-10.75, 7.84, 44.22], [-2.84, 1.94, 43.1], [-0.47, 3.31, 43.09], [-0.61, 0.43, 43.12], [-12.31, 7.89, 43.1], [-3.63, 9.26, 43.09], [-3.77, 6.39, 43.12], [-2.95, 6.25, 41.75], [-0.82, 4.13, 41.75], [-0.15, 7.13, 41.75], [-2.38, 4.69, 41.75], [-12.51, 5.5, 41.75], [-1.76, 7.33, 41.75], [-12.42, 0.29, 41.75], [-3.98, 10.09, 41.75], [-3.31, 1.18, 41.75], [-11.85, 10.64, 41.75], [-3.03, 11.45, 41.75], [-11.23, 1.38, 41.75], [-0.62, 0.43, 40.39], [-2.84, 1.94, 40.41], [-0.47, 3.31, 40.42], [-3.77, 6.39, 40.39], [-12.31, 7.89, 40.41], [-3.63, 9.26, 40.42], [-10.75, 3.95, 39.29], [-1.28, 1.89, 39.29], [-1.28, 9.9, 39.29], [-10.76, 7.84, 39.29], [-1.95, 0.44, 38.19], [-12.35, 1.94, 38.17], [-2.09, 3.31, 38.16], [-11.42, 6.39, 38.19], [-2.88, 7.89, 38.17], [-11.56, 9.26, 38.16], [-12.25, 6.25, 36.83], [-1.74, 4.14, 36.83], [-2.42, 7.13, 36.83], [-0.19, 4.69, 36.83], [-2.69, 5.5, 36.83], [-0.81, 7.33, 36.83], [-2.78, 0.29, 36.83], [-11.21, 10.09, 36.83], [-11.89, 1.18, 36.83], [-3.35, 10.64, 36.83], [-12.16, 11.45, 36.83], [-3.97, 1.37, 36.83], [-12.42, 1.88, 35.47], [-2.06, 3.3, 35.41], [-1.93, 0.34, 35.45], [-2.93, 7.92, 35.5], [-11.54, 9.3, 35.44], [-11.43, 6.4, 35.47], [-10.82, 3.82, 34.51], [-1.4, 1.82, 34.38], [-1.5, 9.88, 34.08], [-10.72, 7.85, 34.48], [-2.89, 1.48, 33.22], [-0.39, 2.75, 33.02], [-0.03, 0.05, 33.17], [-12.27, 7.87, 33.21], [-3.97, 8.76, 32.95], [-3.11, 6.24, 33.32], [-1.95, 5.82, 32.38], [-0.67, 3.73, 31.8], [-12.28, 6.73, 32.1], [-2.23, 4.34, 31.74], [-0.27, 5.3, 32.83], [-1.15, 6.87, 31.33], [-11.46, 11.72, 32.22], [-4.67, 9.63, 31.7], [-3.4, 0.67, 31.84], [-11.48, 10.29, 31.43], [-3.52, 10.95, 32.13], [-10.68, 0.99, 31.32], [-2.53, 1.09, 30.6], [-12.55, 3.75, 30.46], [-10.9, 6.5, 31.23], [-7.22, 2.46, 50.35], [-10.84, 6.6, 50.43], [-9.74, 9.15, 50.17], [-4.78, 4.44, 49.45], [-7.61, 2.1, 48.78], [-7.76, 9.79, 49.01], [-4.22, 7.89, 49.26], [-8.34, 0.42, 48.21], [-6.01, 2.0, 47.89], [-8.51, 3.6, 48.06], [-5.08, 6.39, 47.93], [-9.02, 7.66, 48.08], [-5.29, 9.23, 48.08], [-5.91, 6.25, 46.6], [-8.1, 4.22, 46.6], [-8.71, 7.12, 46.6], [-6.54, 4.71, 46.59], [-9.03, 5.53, 46.38], [-7.11, 7.33, 46.49], [-9.06, 0.24, 46.75], [-4.91, 10.04, 46.75], [-5.51, 1.16, 46.59], [-9.64, 10.6, 46.77], [-5.81, 11.45, 46.72], [-10.22, 1.34, 46.67], [-5.95, 1.9, 45.24], [-8.41, 3.21, 45.39], [-8.16, 0.41, 45.44], [-9.25, 8.0, 45.38], [-5.26, 9.27, 45.38], [-5.09, 6.36, 45.23], [-4.44, 3.95, 44.22], [-7.6, 1.89, 44.22], [-7.6, 9.91, 44.22], [-4.44, 7.84, 44.22], [-9.15, 1.94, 43.1], [-6.79, 3.31, 43.09], [-6.93, 0.43, 43.12], [-5.99, 7.89, 43.1], [-9.94, 9.26, 43.09], [-10.09, 6.39, 43.12], [-9.26, 6.25, 41.75], [-7.14, 4.13, 41.75], [-6.46, 7.13, 41.75], [-8.69, 4.69, 41.75], [-6.19, 5.5, 41.75], [-8.07, 7.33, 41.75], [-6.1, 0.29, 41.75], [-10.3, 10.09, 41.75], [-9.62, 1.18, 41.75], [-5.53, 10.64, 41.75], [-9.35, 11.45, 41.75], [-4.91, 1.38, 41.75], [-6.93, 0.43, 40.39], [-9.15, 1.94, 40.41], [-6.79, 3.31, 40.42], [-10.09, 6.39, 40.39], [-6.0, 7.89, 40.41], [-9.94, 9.26, 40.42], [-4.44, 3.95, 39.29], [-7.6, 1.89, 39.29], [-7.6, 9.9, 39.29], [-4.44, 7.84, 39.29], [-8.26, 0.44, 38.19], [-6.04, 1.94, 38.17], [-8.41, 3.31, 38.16], [-5.11, 6.39, 38.19], [-9.2, 7.89, 38.17], [-5.25, 9.26, 38.16], [-5.93, 6.25, 36.83], [-8.05, 4.14, 36.83], [-8.73, 7.13, 36.83], [-6.5, 4.69, 36.83], [-9.01, 5.5, 36.83], [-7.13, 7.33, 36.83], [-9.09, 0.29, 36.83], [-4.9, 10.09, 36.83], [-5.58, 1.18, 36.83], [-9.66, 10.64, 36.83], [-5.85, 11.45, 36.83], [-10.28, 1.37, 36.83], [-6.02, 2.06, 35.54], [-8.41, 3.36, 35.46], [-8.25, 0.52, 35.49], [-9.21, 7.95, 35.53], [-5.22, 9.3, 35.46], [-5.07, 6.31, 35.45], [-4.5, 3.96, 34.23], [-7.53, 2.0, 34.43], [-7.67, 9.96, 34.57], [-4.54, 7.86, 34.46], [-9.16, 1.98, 33.26], [-6.84, 3.26, 33.07], [-6.73, 0.46, 33.58], [-6.41, 7.75, 33.7], [-9.79, 8.83, 33.06], [-9.95, 6.21, 33.56], [-9.43, 6.17, 32.06], [-7.17, 4.22, 31.76], [-6.64, 7.21, 32.2], [-8.8, 4.69, 31.76], [-6.27, 5.6, 32.17], [-8.21, 7.19, 31.64], [-6.34, 0.23, 32.06], [-9.91, 9.77, 31.76], [-9.22, 0.88, 32.13], [-6.07, 10.53, 31.96], [-9.76, 11.32, 32.79], [-5.05, 1.06, 31.55], [-7.82, 0.65, 31.3], [-6.76, 3.76, 30.32], [-5.7, 8.11, 31.24]], "relaxed_positions_A": [[-8.42, 2.98, 7.17], [-6.32, 0.0, 7.36], [-8.42, 0.0, 10.23], [-6.32, 2.98, 10.13], [-8.42, 2.98, 13.15], [-6.31, 0.0, 13.15], [-8.42, 0.0, 16.13], [-6.31, 2.98, 16.13], [-8.42, 2.98, 19.1], [-6.31, 0.0, 19.1], [-8.42, 0.0, 22.08], [-6.31, 2.98, 22.08], [-8.28, 3.06, 24.88], [-6.24, 11.79, 25.7], [-8.1, 1.81, 28.55], [-5.53, 4.6, 26.9], [-8.42, 8.93, 7.17], [-6.32, 5.95, 7.36], [-8.42, 5.95, 10.23], [-6.32, 8.93, 10.13], [-8.42, 8.93, 13.15], [-6.31, 5.95, 13.15], [-8.42, 5.95, 16.13], [-6.31, 8.93, 16.13], [-8.42, 8.93, 19.1], [-6.31, 5.95, 19.1], [-8.42, 5.95, 22.08], [-6.31, 8.93, 22.08], [-8.55, 9.12, 25.04], [-6.55, 6.23, 24.94], [-8.1, 6.33, 28.44], [-6.91, 10.37, 27.95], [-4.21, 2.98, 7.17], [-2.11, 0.0, 7.36], [-4.21, 0.0, 10.23], [-2.11, 2.98, 10.13], [-4.21, 2.98, 13.15], [-2.1, 0.0, 13.15], [-4.21, 0.0, 16.13], [-2.1, 2.98, 16.13], [-4.21, 2.98, 19.1], [-2.1, 0.0, 19.1], [-4.21, 0.0, 22.08], [-2.1, 2.98, 22.08], [-4.16, 2.69, 24.69], [-2.12, 11.84, 25.3], [-4.33, 1.45, 28.51], [-2.67, 4.27, 27.16], [-4.21, 8.93, 7.17], [-2.11, 5.95, 7.36], [-4.21, 5.95, 10.23], [-2.11, 8.93, 10.13], [-4.21, 8.93, 13.15], [-2.1, 5.95, 13.15], [-4.21, 5.95, 16.13], [-2.1, 8.93, 16.13], [-4.21, 8.93, 19.1], [-2.1, 5.95, 19.1], [-4.21, 5.95, 22.08], [-2.1, 8.93, 22.08], [-4.23, 8.8, 25.37], [-2.01, 6.05, 25.09], [-4.31, 5.76, 29.78], [-4.52, 9.79, 29.33], [-12.63, 2.98, 7.17], [-10.53, 0.0, 7.36], [-0.0, 0.0, 10.23], [-10.53, 2.98, 10.13], [0.0, 2.98, 13.15], [-10.52, 0.0, 13.15], [0.0, 0.0, 16.13], [-10.52, 2.98, 16.13], [0.0, 2.98, 19.1], [-10.52, 0.0, 19.1], [0.0, 0.0, 22.08], [-10.52, 2.98, 22.08], [-0.07, 3.02, 24.96], [-10.52, 0.19, 25.13], [-0.23, 1.42, 28.83], [-10.41, 3.93, 27.3], [-12.63, 8.93, 7.17], [-10.53, 5.95, 7.36], [-0.0, 5.95, 10.23], [-10.53, 8.93, 10.13], [0.0, 8.93, 13.15], [-10.52, 5.95, 13.15], [0.0, 5.95, 16.13], [-10.52, 8.93, 16.13], [0.0, 8.93, 19.1], [-10.52, 5.95, 19.1], [0.0, 5.95, 22.08], [-10.52, 8.93, 22.08], [-12.59, 9.02, 25.01], [-10.44, 6.06, 25.37], [-0.06, 6.03, 28.44], [-8.5, 9.82, 29.96], [-0.88, 2.44, 50.35], [-4.5, 6.58, 50.43], [-3.4, 9.12, 50.17], [-11.07, 4.41, 49.45], [-1.27, 2.07, 48.78], [-1.42, 9.76, 49.01], [-10.51, 7.86, 49.26], [-2.0, 0.39, 48.21], [-12.3, 1.97, 47.89], [-2.17, 3.57, 48.05], [-11.37, 6.36, 47.93], [-2.68, 7.63, 48.08], [-11.58, 9.2, 48.08], [-12.2, 6.23, 46.6], [-1.76, 4.19, 46.6], [-2.37, 7.09, 46.6], [-0.2, 4.68, 46.59], [-2.69, 5.5, 46.38], [-0.77, 7.3, 46.49], [-2.72, 0.21, 46.75], [-11.2, 10.02, 46.75], [-11.8, 1.13, 46.59], [-3.3, 10.57, 46.77], [-12.1, 11.42, 46.72], [-3.88, 1.31, 46.67], [-12.24, 1.87, 45.24], [-2.07, 3.18, 45.39], [-1.82, 0.39, 45.44], [-2.91, 7.97, 45.37], [-11.55, 9.24, 45.38], [-11.38, 6.33, 45.23], [-10.73, 3.92, 44.22], [-1.26, 1.86, 44.21], [-1.26, 9.88, 44.22], [-10.73, 7.82, 44.21], [-2.81, 1.91, 43.1], [-0.45, 3.28, 43.09], [-0.59, 0.41, 43.12], [-12.28, 7.86, 43.1], [-3.6, 9.23, 43.09], [-3.75, 6.36, 43.12], [-2.92, 6.22, 41.75], [-0.8, 4.11, 41.75], [-0.12, 7.1, 41.75], [-2.35, 4.66, 41.75], [-12.48, 5.47, 41.75], [-1.73, 7.3, 41.75], [-12.39, 0.26, 41.75], [-3.96, 10.06, 41.75], [-3.28, 1.15, 41.75], [-11.82, 10.62, 41.75], [-3.01, 11.42, 41.75], [-11.2, 1.35, 41.75], [-0.59, 0.41, 40.39], [-2.81, 1.91, 40.41], [-0.45, 3.28, 40.42], [-3.75, 6.36, 40.39], [-12.28, 7.86, 40.41], [-3.6, 9.23, 40.42], [-10.73, 3.92, 39.29], [-1.26, 1.86, 39.29], [-1.26, 9.87, 39.29], [-10.73, 7.82, 39.29], [-1.92, 0.41, 38.19], [-12.33, 1.91, 38.17], [-2.07, 3.28, 38.16], [-11.4, 6.36, 38.19], [-2.86, 7.86, 38.17], [-11.54, 9.23, 38.16], [-12.22, 6.22, 36.83], [-1.71, 4.11, 36.83], [-2.39, 7.1, 36.83], [-0.16, 4.66, 36.83], [-2.66, 5.47, 36.83], [-0.79, 7.3, 36.83], [-2.75, 0.26, 36.83], [-11.19, 10.06, 36.83], [-11.87, 1.15, 36.83], [-3.32, 10.62, 36.83], [-12.14, 11.42, 36.83], [-3.94, 1.35, 36.83], [-12.39, 1.87, 35.49], [-2.04, 3.27, 35.43], [-1.9, 0.3, 35.46], [-2.91, 7.89, 35.51], [-11.53, 9.27, 35.45], [-11.4, 6.37, 35.48], [-10.81, 3.82, 34.44], [-1.36, 1.76, 34.36], [-1.54, 9.86, 33.97], [-10.71, 7.83, 34.46], [-2.91, 1.46, 33.26], [-0.42, 2.77, 33.03], [-0.05, 0.11, 33.22], [-12.26, 7.86, 33.22], [-3.98, 8.8, 32.96], [-3.14, 6.28, 33.33], [-1.96, 5.85, 32.4], [-0.71, 3.73, 31.8], [-12.29, 6.73, 32.11], [-2.27, 4.36, 31.78], [-0.3, 5.32, 32.85], [-1.17, 6.9, 31.35], [-11.48, 11.74, 32.26], [-4.66, 9.63, 31.67], [-3.39, 0.68, 31.84], [-11.52, 10.29, 31.51], [-3.49, 10.95, 32.09], [-10.7, 1.01, 31.34], [-2.48, 1.18, 30.66], [-12.54, 3.81, 30.49], [-10.9, 6.5, 31.26], [-7.19, 2.44, 50.35], [-10.82, 6.58, 50.43], [-9.72, 9.12, 50.17], [-4.76, 4.41, 49.45], [-7.58, 2.07, 48.78], [-7.73, 9.76, 49.01], [-4.2, 7.86, 49.26], [-8.31, 0.39, 48.21], [-5.99, 1.97, 47.89], [-8.48, 3.57, 48.05], [-5.06, 6.36, 47.93], [-9.0, 7.63, 48.08], [-5.27, 9.2, 48.08], [-5.88, 6.23, 46.6], [-8.07, 4.19, 46.6], [-8.68, 7.09, 46.6], [-6.51, 4.68, 46.59], [-9.01, 5.5, 46.38], [-7.08, 7.3, 46.49], [-9.03, 0.21, 46.75], [-4.88, 10.02, 46.75], [-5.48, 1.13, 46.59], [-9.62, 10.57, 46.77], [-5.79, 11.42, 46.72], [-10.2, 1.31, 46.67], [-5.93, 1.87, 45.24], [-8.38, 3.18, 45.39], [-8.14, 0.39, 45.44], [-9.22, 7.97, 45.37], [-5.23, 9.24, 45.38], [-5.07, 6.33, 45.23], [-4.42, 3.92, 44.22], [-7.57, 1.86, 44.21], [-7.57, 9.88, 44.22], [-4.41, 7.82, 44.21], [-9.13, 1.91, 43.1], [-6.76, 3.28, 43.09], [-6.9, 0.41, 43.12], [-5.97, 7.86, 43.1], [-9.92, 9.23, 43.09], [-10.06, 6.36, 43.12], [-9.24, 6.22, 41.75], [-7.11, 4.11, 41.75], [-6.44, 7.1, 41.75], [-8.66, 4.66, 41.75], [-6.17, 5.47, 41.75], [-8.04, 7.3, 41.75], [-6.08, 0.26, 41.75], [-10.27, 10.06, 41.75], [-9.59, 1.15, 41.75], [-5.51, 10.62, 41.75], [-9.32, 11.42, 41.75], [-4.89, 1.35, 41.75], [-6.91, 0.41, 40.39], [-9.13, 1.91, 40.41], [-6.76, 3.28, 40.42], [-10.06, 6.36, 40.39], [-5.97, 7.86, 40.41], [-9.92, 9.23, 40.42], [-4.41, 3.92, 39.29], [-7.57, 1.86, 39.29], [-7.57, 9.87, 39.29], [-4.42, 7.82, 39.29], [-8.24, 0.41, 38.19], [-6.01, 1.91, 38.17], [-8.38, 3.28, 38.16], [-5.08, 6.36, 38.19], [-9.17, 7.86, 38.17], [-5.22, 9.23, 38.16], [-5.91, 6.22, 36.83], [-8.03, 4.11, 36.83], [-8.71, 7.1, 36.83], [-6.48, 4.66, 36.83], [-8.98, 5.47, 36.83], [-7.1, 7.3, 36.83], [-9.06, 0.26, 36.83], [-4.87, 10.06, 36.83], [-5.55, 1.15, 36.83], [-9.64, 10.62, 36.83], [-5.82, 11.42, 36.83], [-10.26, 1.35, 36.83], [-6.0, 2.03, 35.55], [-8.42, 3.32, 35.48], [-8.23, 0.48, 35.49], [-9.19, 7.94, 35.55], [-5.21, 9.26, 35.47], [-5.03, 6.27, 35.47], [-4.44, 3.91, 34.16], [-7.52, 1.99, 34.42], [-7.62, 9.94, 34.5], [-4.5, 7.81, 34.43], [-9.15, 1.96, 33.27], [-6.85, 3.27, 33.12], [-6.72, 0.47, 33.56], [-6.37, 7.7, 33.69], [-9.8, 8.85, 33.08], [-9.93, 6.22, 33.57], [-9.42, 6.18, 32.06], [-7.17, 4.2, 31.78], [-6.61, 7.19, 32.18], [-8.79, 4.69, 31.8], [-6.25, 5.58, 32.12], [-8.2, 7.19, 31.66], [-6.34, 0.23, 32.03], [-9.92, 9.78, 31.77], [-9.22, 0.88, 32.12], [-6.07, 10.52, 31.98], [-9.78, 11.33, 32.82], [-5.04, 1.05, 31.54], [-7.82, 0.63, 31.3], [-6.78, 3.64, 30.37], [-5.66, 8.11, 31.24]], "largest_force_eV_per_A": 0.079}, "notes_on_the_results": {"warnings": ["Alone, the slab of BaTiSi₃O₉ has states deep in its gap, as a face that isn't fully reconstructed does. Its bare levels, the dipole and the work may therefore be far from a real surface's, and so may the line-up where the crystals hardly bond.", "The joined cell has rearranged, moving an atom of Au in CsAu by 2.9 Å and an atom of O in BaTiSi₃O₉ by 2.1 Å, and another search could end elsewhere.", "The crystals have begun to react or mix, and the values include that. These atoms have lost at least half of their shortest bonds to their own crystal, and are bonded to the other: 1 Cs of CsAu (from Au to O) and 2 Au of CsAu (from Cs to Si).", "Alone, the slab of BaTiSi₃O₉ has rearranged, moving an atom of O by 2.8 Å. Its bare levels are that slab's, and the work is measured against it.", "The joined cell is the search's own, and wasn't started again from the lower bare film, so it may not be the lowest. A lower one would have a higher work, and could have another line-up and dipole.", "The comparison with measurements had each search's own bare slabs and joined cell, so it doesn't test a work that is found this way."], "why_null": "Values of valence_offset_eV, conduction_offset_eV, interface_dipole_eV, alignment and other_endings that aren't known to be sound are left out."}, "run_times": ["structure search with the learned potential PET-MAD and D3 (320 atoms): 1,890 s on 16 vCPUs (AMD EPYC).", "r²SCAN+rVV10 potentials and edges of a bulk crystal in our DFT code, 2 runs (2 to 28 atoms): 4 to 8 s each on 16 vCPUs (AMD EPYC).", "HSE06 band edges of a bulk crystal in our DFT code (2 atoms): 5 s on 16 vCPUs (AMD EPYC).", "HSE06 band edges of a bulk crystal in our DFT code (28 atoms): 24 s on 60 vCPUs (Intel Xeon).", "r²SCAN+rVV10 relaxation of a slab in our DFT code, 5 runs (96 to 320 atoms): 94 to 1,877 s each on 16 vCPUs (AMD EPYC, Intel Xeon).", "r²SCAN+rVV10 single point of a slab in our DFT code, 5 runs (96 to 320 atoms): 40 to 1,060 s each on 16 vCPUs (AMD EPYC, Intel Xeon).", "r²SCAN+rVV10 relaxation of the film that starts from the table's slab in our DFT code (224 atoms): 1,263 s on 16 vCPUs (Intel Xeon).", "r²SCAN+rVV10 single point of the film that starts from the table's slab in our DFT code (224 atoms): 195 s on 16 vCPUs (Intel Xeon).", "HSE06 band edges of CsAu, at listed points and over the zone, in our DFT code (2 atoms): 11 s on 16 vCPUs (Intel Xeon).", "HSE06 band edges of BaTiSi₃O₉, at listed points and over the zone, in our DFT code (28 atoms): 31 s on 16 vCPUs (AMD EPYC)."]}